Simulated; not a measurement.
{"material": "P6₃/mmc WS₂(0001) on I4/mmm Rb₂CaH₄(001)", "family": "junctions of semiconductors and insulators", "design": {"substrate": "Rb2CaH4", "film": "WS2", "fit": 1}, "method": "One abrupt interface between two stoichiometric slabs in vacuum, at 0 K, with the film strained to the substrate. Indices are on the axes of each space group's standard setting. Each crystal was relaxed beforehand in r²SCAN+rVV10 in VASP. The learned potential PET-MAD ranked its faces and endings, and with D3 chose the arrangement, and but for magnetic metals and some other magnets set the film's thinning and inner displacements and each slab's far face, which DFT holds as they are. r²SCAN+rVV10 in our DFT code (PAW, 480 eV, dipole correction) relaxed up to 6 Å on each side of the interface, and the same atoms of each slab alone, for up to three pairs of endings. The values are those of the pair with the highest work of separation less the cost of its two cuts, which is the potential's less what the bare slabs gain in DFT. Band edges are those of the unstrained bulk crystals in HSE06, plus any spin–orbit shift from r²SCAN in VASP, lined up by the atoms' potentials in each slab's middle, and followed to the interface along any field there.", "check_against_measurements": {"summary": "The valence offsets were compared with published measurements on 103 pairs, whatever face was measured, and the conduction offsets on 40, many of them derived from measured gaps. They were 0.91 and 0.93 eV off (root mean square). Half of the valence offsets were within 0.38 eV, but 19 missed by over 1 eV, and the worst by 3.9 eV. Sorted afterwards, those with a face that is said to be made neutral by a partly filled plane, or with a warning of a field, did no better than predicting no change, and those with a gap of over 6 eV were about 1.2 eV off. The work and the dipole are unchecked. About a fifth of the library was added after this comparison: most of its magnets, ordered alloys and semimetals, every crystal of over 24 atoms, and those with Pr, Nd or a noble gas.", "properties": {"valence offset": {"bar": "missed, with a mean error in a change of 0.92 eV, against a bar of 0.35 and 1.76 for predicting no change", "least_change_taken_as_resolved": "0.95 eV"}, "conduction offset": {"bar": "missed, with a mean error in a change of 0.70 eV, against a bar of 0.35 and 1.42 for predicting no change", "least_change_taken_as_resolved": "0.95 eV"}}}, "known_limit": "Our DFT code often warns that a k-mesh, which is shifted off Γ, lacks the crystal's symmetry. For 107 bulk crystals with that warning, the HSE06 gaps were within 0.1 eV of VASP's. Its effect on the slabs is untested.", "warnings": ["Nothing tests how far the two crystals would react in time, or whether this interface could be grown. Other faces, endings or oxygen contents can give very different values."], "substrate": {"formula": "Rb2CaH4", "space_group": "I4/mmm", "lattice_lengths_A": [4.459, 4.459, 14.713], "face": "(001)", "cells_in_the_ending": 1, "outer_planes_before_relaxing": "RbH, CaH₂ at 2.3 Å", "on_the_relaxed_bare_face": "each element's outermost atom lies at a depth of 0.0 Å for H, 0.1 Å for Rb and 2.3 Å for Ca", "hse06_gap_eV": 4.43, "r2scan_rvv10_gap_without_spin_orbit_coupling_eV": 3.72, "spin_orbit_coupling_included": true, "bare_ionisation_energy_eV": 4.65, "bare_electron_affinity_eV": 0.22}, "film": {"formula": "WS2", "space_group": "P6_3/mmc", "lattice_lengths_A": [3.167, 3.167, 12.419], "face": "(0001)", "cells_in_the_ending": 1, "outer_planes_before_relaxing": "S, W at 1.6 Å", "on_the_relaxed_bare_face": "each element's outermost atom lies at a depth of 0.0 Å for S and 1.6 Å for W", "note": "The lattice lengths are the unstrained crystal's, and the bare levels the strained film's.", "hse06_gap_eV": 1.5, "r2scan_rvv10_gap_without_spin_orbit_coupling_eV": 1.11, "spin_orbit_coupling_included": true, "bare_ionisation_energy_eV": 5.32, "bare_electron_affinity_eV": 3.81}, "fit": "12 cells of WS₂(0001) on 5 of Rb₂CaH₄(001), with [11-20] along [1-10], in 99.4 Å² and 249 atoms; the film is strained by −0.4% and −4.2% in the plane and +1.8% along its normal", "values": {"valence_offset_eV": 0.05, "conduction_offset_eV": -2.88, "work_of_separation_J_per_m2": 0.25, "shortest_distance_across_A": 3.24, "interface_dipole_eV": 0.72, "alignment": "between types I and II, as the two valence edges are nearly level"}, "standard_errors": {}, "definitions": {"valence_offset_eV": "The film's valence edge less the substrate's.", "conduction_offset_eV": "The film's conduction edge less the substrate's.", "work_of_separation_J_per_m2": "The energy to part the interface into two relaxed slabs, with the film still strained.", "shortest_distance_across_A": "The shortest distance between an atom of the substrate and one of the film.", "interface_dipole_eV": "How far joining raises the film's levels against the substrate's, from where a common vacuum level puts them."}, "search": ["the learned potential PET-MAD, with D3's dispersion, relaxed 32 placings, and has a work of separation of 0.47 J/m² for this one", "Rb₂CaH₄ ends, before relaxing and in one cell of its face, in RbH, CaH₂ at 2.3 Å", "WS₂ ends, before relaxing and in one cell of its face, in S, W at 1.6 Å"], "other_endings": [], "bonding": "shortest distance across 3.24 Å (S–H, the film's atom first); contacts within 1.17 times their covalent radii and 0.7 Å of both atoms' shortest: S–Rb 7.0 per nm² at 3.38–3.66 Å", "structure": {"cell_A": [[4.459, 4.459, 0.0], [-13.377, 8.918, 0.0], [0.0, 0.0, 57.6]], "symbols": "H Rb Ca H H Rb H H Rb Ca H H Rb H H Rb Ca H H Rb H H Rb Ca H H Rb H H Rb Ca H H Rb H H Rb Ca H H Rb H H Rb Ca H H Rb H H Rb Ca H H Rb H H Rb Ca H H Rb H H Rb Ca H H Rb H H Rb Ca H H Rb H H Rb Ca H H Rb H H Rb Ca H H Rb H H Rb Ca H H Rb H H Rb Ca H H Rb H S W S S W S S W S S W S S W S S W S S W S S W S S W S S W S S W S S W S S W S S W S S W S S W S S W S S W S S W S S W S S W S S W S S W S S W S S W S S W S S W S S W S S W S S W S S W S S W S S W S S W S S W S S W S S W S S W S S W S S W S S W S S W S S W S S W S S W S S W S S W S S W S", "substrate_atoms": 105, "positions_from_the_learned_potential_A": [[-8.92, 8.91, 6.64], [-6.69, 11.14, 6.74], [-8.92, 8.92, 8.93], [-11.15, 8.92, 8.95], [-8.91, 6.69, 8.95], [-6.69, 11.15, 11.11], [-8.92, 8.92, 11.23], [-6.69, 11.15, 13.98], [-8.92, 8.92, 14.11], [-6.69, 11.15, 16.28], [-8.92, 6.69, 16.28], [-11.15, 8.92, 16.28], [-8.92, 8.92, 18.46], [-6.69, 11.15, 18.59], [-8.92, 8.92, 21.34], [-6.69, 11.15, 21.46], [-8.93, 8.92, 23.64], [-6.69, 8.94, 23.58], [-8.92, 11.15, 23.54], [-6.77, 11.2, 25.88], [-8.99, 8.93, 25.87], [-4.46, 4.45, 6.64], [-2.23, 6.68, 6.74], [-4.46, 4.46, 8.93], [-2.23, 8.92, 8.95], [0.0, 6.69, 8.95], [-2.23, 6.69, 11.11], [-4.46, 4.46, 11.23], [-2.23, 6.69, 13.98], [-4.46, 4.46, 14.11], [-2.23, 6.69, 16.28], [-0.0, 6.69, 16.28], [-2.23, 8.92, 16.28], [-4.46, 4.46, 18.46], [-2.23, 6.69, 18.59], [-4.46, 4.46, 21.34], [-2.23, 6.69, 21.46], [-4.47, 4.45, 23.64], [-2.23, 4.46, 23.55], [-4.47, 6.69, 23.59], [-2.21, 6.61, 25.85], [-4.44, 4.35, 25.86], [-4.46, 8.91, 6.64], [-6.69, 6.68, 6.74], [-4.46, 8.92, 8.93], [-6.69, 8.92, 8.95], [-4.46, 6.69, 8.95], [-6.69, 6.69, 11.11], [-4.46, 8.92, 11.23], [-6.69, 6.69, 13.98], [-4.46, 8.92, 14.11], [-6.69, 6.69, 16.28], [-4.46, 6.69, 16.28], [-6.69, 8.92, 16.28], [-4.46, 8.92, 18.46], [-6.69, 6.69, 18.59], [-4.46, 8.92, 21.34], [-6.69, 6.69, 21.46], [-4.45, 8.93, 23.66], [-2.23, 8.89, 23.51], [-8.9, 6.7, 23.52], [-6.67, 6.79, 25.93], [-4.43, 8.98, 25.9], [-8.92, 13.37, 6.64], [-11.15, 11.14, 6.74], [-0.0, 0.0, 8.93], [2.23, 4.46, 8.95], [-8.91, 11.15, 8.95], [2.23, 2.23, 11.11], [-8.92, 13.38, 11.23], [2.23, 2.23, 13.98], [0.0, 0.0, 14.11], [2.23, 2.23, 16.28], [-8.92, 11.15, 16.28], [2.23, 4.46, 16.28], [4.46, 4.46, 18.46], [2.23, 2.23, 18.59], [0.0, 0.0, 21.34], [2.23, 2.23, 21.46], [-0.01, 0.0, 23.63], [-11.16, 8.91, 23.53], [0.01, 2.23, 23.54], [-11.15, 11.14, 25.9], [-13.37, 8.92, 25.87], [0.0, 4.45, 6.64], [-2.23, 2.22, 6.74], [-0.0, 4.46, 8.93], [-2.23, 4.46, 8.95], [0.0, 2.23, 8.95], [-2.23, 2.23, 11.11], [-0.0, 4.46, 11.23], [-2.23, 2.23, 13.98], [0.0, 4.46, 14.11], [-2.23, 2.23, 16.28], [-0.0, 2.23, 16.28], [-2.23, 4.46, 16.28], [-0.0, 4.46, 18.46], [-2.23, 2.23, 18.59], [0.0, 4.46, 21.34], [-2.23, 2.23, 21.46], [0.01, 4.46, 23.64], [2.23, 4.46, 23.52], [-0.0, 6.68, 23.51], [-2.18, 2.23, 25.92], [0.03, 4.46, 25.88], [-9.66, 8.29, 50.96], [-5.71, 11.02, 49.37], [-9.66, 8.29, 47.79], [-5.73, 11.05, 44.73], [-9.69, 8.32, 43.15], [-5.73, 11.05, 41.56], [-9.69, 8.32, 38.41], [-5.74, 11.06, 36.82], [-9.69, 8.32, 35.24], [-5.77, 11.1, 32.19], [-9.71, 8.35, 30.58], [-5.73, 11.07, 29.03], [-7.43, 10.52, 50.96], [-7.93, 8.79, 49.37], [-7.43, 10.52, 47.79], [-7.96, 8.82, 44.73], [-7.46, 10.55, 43.15], [-7.96, 8.82, 41.56], [-7.46, 10.55, 38.41], [-7.97, 8.83, 36.82], [-7.46, 10.55, 35.24], [-8.0, 8.87, 32.19], [-7.48, 10.58, 30.59], [-7.96, 8.84, 29.01], [-6.69, 7.55, 50.96], [-7.19, 5.82, 49.37], [-6.69, 7.55, 47.79], [-7.22, 5.85, 44.73], [-6.72, 7.58, 43.15], [-7.22, 5.85, 41.56], [-6.72, 7.58, 38.41], [-7.22, 5.85, 36.82], [-6.72, 7.58, 35.24], [-7.25, 5.89, 32.22], [-6.74, 7.61, 30.63], [-7.24, 5.88, 29.06], [-5.95, 4.58, 50.96], [-1.99, 7.31, 49.37], [-5.94, 4.58, 47.79], [-2.01, 7.34, 44.73], [-5.97, 4.6, 43.15], [-2.02, 7.34, 41.56], [-5.98, 4.61, 38.41], [-2.02, 7.34, 36.82], [-5.98, 4.61, 35.24], [-2.03, 7.36, 32.22], [-5.99, 4.64, 30.64], [-2.05, 7.39, 29.06], [-4.46, 9.78, 50.96], [-4.96, 8.05, 49.37], [-4.46, 9.78, 47.79], [-4.99, 8.08, 44.73], [-4.49, 9.8, 43.15], [-4.99, 8.08, 41.56], [-4.49, 9.81, 38.41], [-4.99, 8.08, 36.82], [-4.49, 9.81, 35.24], [-5.02, 8.12, 32.23], [-4.51, 9.83, 30.63], [-5.01, 8.1, 29.05], [-3.72, 6.81, 50.96], [-4.22, 5.08, 49.37], [-3.71, 6.81, 47.79], [-4.24, 5.11, 44.73], [-3.74, 6.83, 43.15], [-4.24, 5.11, 41.56], [-3.75, 6.84, 38.41], [-4.25, 5.11, 36.82], [-3.75, 6.84, 35.24], [-4.26, 5.13, 32.22], [-3.77, 6.86, 30.64], [-4.28, 5.16, 29.04], [-2.97, 3.83, 50.96], [0.98, 6.56, 49.37], [-2.97, 3.83, 47.79], [0.96, 6.59, 44.73], [-3.0, 3.86, 43.15], [0.96, 6.59, 41.56], [-3.0, 3.86, 38.41], [0.95, 6.6, 36.82], [-3.0, 3.86, 35.24], [0.95, 6.61, 32.18], [-3.03, 3.9, 30.61], [0.91, 6.64, 29.01], [-0.74, 6.06, 50.96], [-1.25, 4.34, 49.37], [-0.74, 6.06, 47.79], [-1.27, 4.36, 44.73], [-0.77, 6.09, 43.15], [-1.27, 4.36, 41.56], [-0.77, 6.09, 38.41], [-1.28, 4.37, 36.82], [-0.77, 6.09, 35.24], [-1.29, 4.38, 32.18], [-0.8, 6.12, 30.61], [-1.32, 4.41, 29.0], [0.0, 3.09, 50.96], [-0.5, 1.36, 49.37], [0.0, 3.09, 47.79], [-0.53, 1.39, 44.73], [-0.03, 3.12, 43.15], [-0.53, 1.39, 41.56], [-0.03, 3.12, 38.41], [-0.53, 1.39, 36.82], [-0.03, 3.12, 35.24], [-0.55, 1.42, 32.15], [-0.05, 3.15, 30.56], [-0.55, 1.43, 28.97], [-12.63, 9.04, 50.96], [-8.68, 11.77, 49.37], [-12.63, 9.03, 47.79], [-8.7, 11.79, 44.73], [-12.66, 9.06, 43.15], [-8.7, 11.79, 41.56], [-12.67, 9.07, 38.41], [-8.71, 11.8, 36.82], [-12.67, 9.07, 35.24], [-8.74, 11.84, 32.15], [-12.69, 9.09, 30.55], [-8.72, 11.81, 28.97], [2.23, 5.32, 50.96], [1.73, 3.59, 49.37], [2.23, 5.32, 47.79], [1.7, 3.62, 44.73], [2.2, 5.35, 43.15], [1.7, 3.62, 41.56], [2.2, 5.35, 38.41], [1.7, 3.62, 36.82], [2.2, 5.35, 35.24], [1.68, 3.65, 32.15], [2.18, 5.38, 30.57], [1.67, 3.66, 28.98], [-10.4, 11.27, 50.96], [-10.91, 9.54, 49.37], [-10.4, 11.26, 47.79], [-10.93, 9.56, 44.73], [-10.43, 11.29, 43.15], [-10.93, 9.56, 41.56], [-10.44, 11.3, 38.41], [-10.94, 9.57, 36.82], [-10.44, 11.3, 35.24], [-10.97, 9.61, 32.15], [-10.45, 11.32, 30.56], [-10.95, 9.58, 28.98]], "relaxed_positions_A": [[-8.92, 8.91, 6.64], [-6.69, 11.14, 6.74], [-8.92, 8.92, 8.93], [-11.15, 8.92, 8.95], [-8.91, 6.69, 8.95], [-6.69, 11.15, 11.11], [-8.92, 8.92, 11.23], [-6.69, 11.15, 13.98], [-8.92, 8.92, 14.11], [-6.69, 11.15, 16.28], [-8.92, 6.69, 16.28], [-11.15, 8.92, 16.28], [-8.92, 8.92, 18.46], [-6.69, 11.15, 18.59], [-8.92, 8.92, 21.34], [-6.69, 11.15, 21.46], [-8.93, 8.92, 23.62], [-6.69, 8.93, 23.65], [-8.93, 11.15, 23.62], [-6.74, 11.17, 25.78], [-8.98, 8.93, 25.9], [-4.46, 4.45, 6.64], [-2.23, 6.68, 6.74], [-4.46, 4.46, 8.93], [-2.23, 8.92, 8.95], [0.0, 6.69, 8.95], [-2.23, 6.69, 11.11], [-4.46, 4.46, 11.23], [-2.23, 6.69, 13.98], [-4.46, 4.46, 14.11], [-2.23, 6.69, 16.28], [0.0, 6.69, 16.28], [-2.23, 8.92, 16.28], [-4.46, 4.46, 18.46], [-2.23, 6.69, 18.59], [-4.46, 4.46, 21.34], [-2.23, 6.69, 21.46], [-4.46, 4.45, 23.63], [-2.23, 4.45, 23.63], [-4.46, 6.69, 23.65], [-2.22, 6.64, 25.77], [-4.46, 4.4, 25.9], [-4.46, 8.91, 6.64], [-6.69, 6.68, 6.74], [-4.46, 8.92, 8.93], [-6.69, 8.92, 8.95], [-4.46, 6.69, 8.95], [-6.69, 6.69, 11.11], [-4.46, 8.92, 11.23], [-6.69, 6.69, 13.98], [-4.46, 8.92, 14.11], [-6.69, 6.69, 16.28], [-4.46, 6.69, 16.28], [-6.69, 8.92, 16.28], [-4.46, 8.92, 18.46], [-6.69, 6.69, 18.59], [-4.46, 8.92, 21.34], [-6.69, 6.69, 21.46], [-4.45, 8.93, 23.64], [-2.23, 8.92, 23.62], [-8.91, 6.7, 23.61], [-6.68, 6.74, 25.8], [-4.44, 8.97, 25.92], [-8.92, 13.37, 6.64], [-11.15, 11.14, 6.74], [-0.0, 0.0, 8.93], [2.23, 4.46, 8.95], [-8.91, 11.15, 8.95], [2.23, 2.23, 11.11], [-8.92, 13.38, 11.23], [2.23, 2.23, 13.98], [0.0, 0.0, 14.11], [2.23, 2.23, 16.28], [-8.92, 11.15, 16.28], [2.23, 4.46, 16.28], [4.46, 4.46, 18.46], [2.23, 2.23, 18.59], [0.0, 0.0, 21.34], [2.23, 2.23, 21.46], [-0.0, 0.0, 23.62], [-11.15, 8.91, 23.61], [0.01, 2.23, 23.62], [-11.14, 11.15, 25.82], [-13.37, 8.92, 25.91], [0.0, 4.45, 6.64], [-2.23, 2.22, 6.74], [-0.0, 4.46, 8.93], [-2.23, 4.46, 8.95], [0.0, 2.23, 8.95], [-2.23, 2.23, 11.11], [0.0, 4.46, 11.23], [-2.23, 2.23, 13.98], [0.0, 4.46, 14.11], [-2.23, 2.23, 16.28], [0.0, 2.23, 16.28], [-2.23, 4.46, 16.28], [0.0, 4.46, 18.46], [-2.23, 2.23, 18.59], [0.0, 4.46, 21.34], [-2.23, 2.23, 21.46], [0.01, 4.46, 23.63], [2.23, 4.47, 23.62], [-0.01, 6.68, 23.61], [-2.2, 2.22, 25.81], [0.03, 4.46, 25.91], [-9.67, 8.31, 51.05], [-5.71, 11.04, 49.47], [-9.67, 8.31, 47.88], [-5.74, 11.07, 44.83], [-9.7, 8.34, 43.24], [-5.74, 11.07, 41.65], [-9.7, 8.34, 38.5], [-5.74, 11.07, 36.92], [-9.7, 8.34, 35.33], [-5.77, 11.1, 32.2], [-9.71, 8.36, 30.6], [-5.74, 11.07, 29.03], [-7.44, 10.54, 51.05], [-7.94, 8.81, 49.47], [-7.44, 10.54, 47.88], [-7.97, 8.84, 44.83], [-7.47, 10.56, 43.24], [-7.97, 8.84, 41.65], [-7.47, 10.57, 38.5], [-7.97, 8.84, 36.92], [-7.47, 10.57, 35.33], [-8.0, 8.87, 32.21], [-7.49, 10.58, 30.6], [-7.97, 8.85, 29.02], [-6.7, 7.57, 51.05], [-7.2, 5.84, 49.47], [-6.7, 7.57, 47.88], [-7.22, 5.87, 44.83], [-6.72, 7.59, 43.24], [-7.23, 5.87, 41.65], [-6.73, 7.6, 38.5], [-7.23, 5.87, 36.92], [-6.73, 7.6, 35.33], [-7.25, 5.89, 32.23], [-6.74, 7.61, 30.64], [-7.24, 5.88, 29.06], [-5.95, 4.59, 51.05], [-2.0, 7.32, 49.47], [-5.95, 4.59, 47.88], [-2.02, 7.35, 44.83], [-5.98, 4.62, 43.24], [-2.02, 7.35, 41.65], [-5.98, 4.62, 38.5], [-2.03, 7.36, 36.92], [-5.98, 4.62, 35.33], [-2.03, 7.36, 32.22], [-5.99, 4.64, 30.64], [-2.05, 7.38, 29.06], [-4.47, 9.8, 51.05], [-4.97, 8.07, 49.47], [-4.47, 9.79, 47.88], [-5.0, 8.1, 44.83], [-4.49, 9.82, 43.24], [-5.0, 8.1, 41.65], [-4.5, 9.83, 38.5], [-5.0, 8.1, 36.92], [-4.5, 9.83, 35.33], [-5.02, 8.12, 32.23], [-4.51, 9.83, 30.63], [-5.02, 8.11, 29.05], [-3.72, 6.82, 51.05], [-4.23, 5.1, 49.47], [-3.72, 6.82, 47.88], [-4.25, 5.12, 44.83], [-3.75, 6.85, 43.24], [-4.25, 5.12, 41.65], [-3.75, 6.85, 38.5], [-4.26, 5.13, 36.92], [-3.75, 6.85, 35.33], [-4.26, 5.13, 32.23], [-3.77, 6.87, 30.65], [-4.28, 5.15, 29.05], [-2.98, 3.85, 51.05], [0.98, 6.58, 49.47], [-2.98, 3.85, 47.88], [0.95, 6.61, 44.83], [-3.01, 3.88, 43.24], [0.95, 6.61, 41.65], [-3.01, 3.88, 38.5], [0.94, 6.61, 36.92], [-3.01, 3.88, 35.33], [0.94, 6.62, 32.2], [-3.03, 3.9, 30.62], [0.91, 6.64, 29.02], [-0.75, 6.08, 51.05], [-1.25, 4.35, 49.47], [-0.75, 6.08, 47.88], [-1.28, 4.38, 44.83], [-0.78, 6.11, 43.24], [-1.28, 4.38, 41.65], [-0.78, 6.11, 38.5], [-1.28, 4.38, 36.92], [-0.78, 6.11, 35.33], [-1.29, 4.39, 32.2], [-0.8, 6.12, 30.62], [-1.32, 4.41, 29.01], [-0.01, 3.11, 51.05], [-0.51, 1.38, 49.47], [-0.01, 3.11, 47.88], [-0.54, 1.41, 44.83], [-0.04, 3.13, 43.24], [-0.54, 1.41, 41.65], [-0.04, 3.14, 38.5], [-0.54, 1.41, 36.92], [-0.04, 3.14, 35.33], [-0.55, 1.42, 32.17], [-0.06, 3.15, 30.59], [-0.56, 1.43, 28.99], [-12.64, 9.05, 51.05], [-8.69, 11.78, 49.47], [-12.64, 9.05, 47.88], [-8.71, 11.81, 44.83], [-12.67, 9.08, 43.24], [-8.71, 11.81, 41.65], [-12.67, 9.08, 38.5], [-8.72, 11.82, 36.92], [-12.67, 9.08, 35.33], [-8.74, 11.84, 32.17], [-12.69, 9.1, 30.57], [-8.72, 11.82, 28.99], [2.22, 5.34, 51.05], [1.72, 3.61, 49.47], [2.22, 5.34, 47.88], [1.69, 3.64, 44.83], [2.19, 5.36, 43.24], [1.69, 3.64, 41.65], [2.19, 5.37, 38.5], [1.69, 3.64, 36.92], [2.19, 5.37, 35.33], [1.68, 3.65, 32.17], [2.18, 5.38, 30.59], [1.67, 3.66, 28.99], [-10.41, 11.28, 51.05], [-10.92, 9.55, 49.47], [-10.41, 11.28, 47.88], [-10.94, 9.58, 44.83], [-10.44, 11.31, 43.24], [-10.94, 9.58, 41.65], [-10.44, 11.31, 38.5], [-10.95, 9.59, 36.92], [-10.44, 11.31, 35.33], [-10.97, 9.61, 32.17], [-10.46, 11.33, 30.58], [-10.95, 9.59, 28.99]], "largest_force_eV_per_A": 0.028}, "run_times": ["structure search with the learned potential PET-MAD and D3 (249 atoms): 236 s on 16 vCPUs (Intel Xeon).", "r²SCAN+rVV10 potentials and edges of a bulk crystal in our DFT code, 2 runs (6 to 7 atoms): 7 to 9 s each on 16 vCPUs (AMD EPYC).", "HSE06 band edges of a bulk crystal in our DFT code, 2 runs (6 to 7 atoms): 9 to 10 s each on 16 vCPUs (AMD EPYC, Intel Xeon).", "r²SCAN+rVV10 relaxation of a slab in our DFT code, 3 runs (105 to 249 atoms): 47 to 1,584 s each on 16 vCPUs (AMD EPYC, Intel Xeon).", "r²SCAN+rVV10 single point of a slab in our DFT code, 3 runs (105 to 249 atoms): 54 to 349 s each on 16 vCPUs (AMD EPYC)."]}